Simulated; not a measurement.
{"property": "how strain changes a point defect's energies", "host": "wurtzite GaN", "formula": "GaN", "defect": "an interstitial Ga", "symbol": "Ga_i", "method": "Plane-wave PAW DFT, in a supercell of 300 sites with one k-point at Γ, Gaussian smearing of 0.01 eV and no symmetry, at 0 K and without vibrations, dispersion or spin–orbit coupling. Each charge starts from its own lowest site, structure and spin, which a search of many sites, rebonded shapes and random moves had found in r²SCAN and HSE06, without strain and with an older build. HSE06 relaxed the atoms to 0.005 eV/Å without strain, and to 0.01 at each strain of the series. DD-r²SCAN and r²SCAN each moved the atoms again, without strain. Each method has its own lattice and elastic constants, and its cutoff's middle is 510 eV in HSE06, 570 eV in DD-r²SCAN and 570 eV in r²SCAN. DD-r²SCAN is a dielectric-dependent global hybrid on r²SCAN, whose 18.4% of exact exchange is the inverse of r²SCAN's optical permittivity. G₀W₀ gives only the slope of the host's gap, on r²SCAN's orbitals and lattice and among 6×6×2 k-points, and warned that its gap or screening isn't converged. Each relaxed cell was searched for lower electronic states, with an open shell's net spin held. A strained one starts from the unstrained structure and magnetic order, so another form may come lower under strain. Dipoles come from the stress less the perfect supercell's, averaged over the defect's own symmetry. Charged formation energies have Kumagai and Oba's correction, with r²SCAN's static permittivity and its slope in the strain. Their dipoles take the band edge's own slope, in place of the program's estimated offset.", "known_error": "Against measurements, and as a share of their mean size, HSE06 missed the volumes of 12 dopants in Si, Ge, GaAs and diamond by 20% on average, the pressure shifts of 16 levels in Si, Ge, GaAs and InP by 19%, and the traceless dipoles of 6 defects in Si and diamond by 26%, with every clear sign right. Most of those levels' shifts are largely the band's own. No other host was checked, and so no oxide or nitride.", "definitions": "Strain and stress are positive in tension. The conventional cell's a lies along x and its b in the plane of x and y, and tensors are listed as xx, yy, zz, yz, xz and xy. The elastic dipole is minus the formation energy's slope in the strain, with the atoms' chemical potentials fixed. The relaxation volume is that energy's slope in the pressure, where 1 Å³ is 6.24 meV/GPa. It's the crystal's change of volume at a fixed number of sites. An atom's listed neighbours are only its nearest, and may leave out bonds that are over about a tenth longer. A charged defect's values depend on where its electrons go, and have the Fermi level tied to the valence band's top unless they name the conduction band. Where a strain splits either edge, dipoles and slopes take its mean, while the series takes the highest valence state and the lowest conduction one. Under biaxial strain the crystal is a film on the named plane with a free face, and under uniaxial stress a bar along the named direction with free sides, both by linear elasticity. Slopes are for the printed orientation under each equivalent plane or direction. The series takes at each sign the one that lowers the energy most, as if the defect could turn. Each charge is oriented and turned by itself, so the difference of two charges' printed slopes needn't be a level's. The values hold only for the printed form and its copies under the host's symmetry. Any form on an unlike site or along an unlike bond (basal instead of along c, or the reverse) wasn't strained, though it can lie close in energy and have slopes of the other sign.", "notes": [], "host_crystal": {"space_group": "P6_3mc", "a_b_c_Å": {"HSE06": [3.185, 3.185, 5.178], "DD-r²SCAN": [3.171, 3.171, 5.157], "r²SCAN": [3.184, 3.184, 5.184]}, "volume_per_atom_Å3": {"HSE06": 11.37, "DD-r²SCAN": 11.23, "r²SCAN": 11.38}, "bulk_modulus_GPa": {"HSE06": 199, "DD-r²SCAN": 209, "r²SCAN": 196}, "elastic_constants_in_HSE06_GPa": {"C11": 368, "C12": 134, "C13": 96, "C33": 402, "C44": 101, "C66": 117}, "band_gap_eV": {"HSE06": 3.22, "DD-r²SCAN": 3.81, "r²SCAN": 2.37}, "gap_under_pressure_meV_per_GPa": {"HSE06": 38.6, "DD-r²SCAN": 37.6, "r²SCAN": 35.7, "G₀W₀": 46.2}, "dipole_to_add_per_unit_charge_for_the_conduction_band_in_HSE06_eV": [5.9, 5.9, 11.2, 0.0, 0.0, 0.0]}, "states": [{"charge": 3, "net_spin_μB": 0, "structure_in_HSE06": {"point_group_within_0.1_Å": "3m", "in_words": "One Ga lies between the sites, with 3 N at 1.93 Å, 3 Ga at 2.42 Å and 3 Ga at 2.57 Å.", "nearest_atoms_Å": ["Ga 0.00 0.00 0.00", "N 1.52 0.88 0.80", "N -1.52 0.88 0.80", "N 0.00 -1.76 0.80", "Ga -1.76 1.02 -1.32", "Ga 0.00 -2.03 -1.32", "Ga 1.76 1.02 -1.32", "Ga -1.74 -1.00 1.61", "Ga 0.00 2.00 1.61", "Ga 1.74 -1.00 1.61"]}, "Bader_charges_and_volumes_in_HSE06": "Ga +1.61 e and 7.6 Å³; the perfect host's Ga +1.69 e and 9.1 Å³; the perfect host's N -1.69 e and 13.7 Å³", "elastic_dipole_eV": {"HSE06": [21.7, 21.7, 12.3, 0.0, 0.0, 0.0], "DD-r²SCAN": [22.3, 22.3, 12.3, 0.0, 0.0, 0.0], "r²SCAN": [22.9, 22.9, 13.4, 0.0, 0.0, 0.0]}, "relaxation_volume_Å3": {"HSE06": 15.0, "DD-r²SCAN": 14.5, "r²SCAN": 16.1}, "relaxation_volume_with_the_Fermi_level_at_the_conduction_band_Å3": {"HSE06": 33.5, "DD-r²SCAN": 32.6, "r²SCAN": 33.2}, "slopes_of_the_formation_energy": {"meV_per_%_of_biaxial_strain": {"(0 0 1)": {"HSE06": -375, "DD-r²SCAN": -386, "r²SCAN": -394}}, "meV_per_%_of_strain_under_uniaxial_stress": {"[1 0 0], [1 1 0], [0 1 0]": {"HSE06": -128, "DD-r²SCAN": -130, "r²SCAN": -133}}}}, {"charge": 2, "net_spin_μB": 1, "structure_in_HSE06": {"point_group_within_0.04_Å": "3m", "in_words": "One Ga lies between the sites, with 3 N at 1.94 to 1.95 Å and 6 Ga at 2.43 to 2.51 Å. The largest moments, in μB, are 0.28 on Ga.", "nearest_atoms_Å": ["Ga 0.00 0.00 0.00", "N 0.00 -1.80 0.73", "N 1.56 0.90 0.73", "N -1.56 0.90 0.73", "Ga 0.00 -1.92 -1.49", "Ga 1.67 0.96 -1.49", "Ga -1.67 0.96 -1.49", "Ga -1.75 -1.01 1.49", "Ga 0.00 2.02 1.49", "Ga 1.75 -1.01 1.49"]}, "Bader_charges_and_volumes_in_HSE06": "Ga +1.14 e and 9.2 Å³", "elastic_dipole_eV": {"HSE06": [21.5, 21.5, 23.6, 0.0, 0.0, 0.0], "DD-r²SCAN": [21.9, 21.9, 24.3, 0.0, 0.0, 0.0], "r²SCAN": [22.4, 22.4, 24.0, 0.0, 0.0, 0.0]}, "relaxation_volume_Å3": {"HSE06": 17.9, "DD-r²SCAN": 17.4, "r²SCAN": 18.7}, "relaxation_volume_with_the_Fermi_level_at_the_conduction_band_Å3": {"HSE06": 30.3, "DD-r²SCAN": 29.5, "r²SCAN": 30.1}, "slopes_of_the_formation_energy": {"meV_per_%_of_biaxial_strain": {"(0 0 1)": {"HSE06": -317, "DD-r²SCAN": -320, "r²SCAN": -335}}, "meV_per_%_of_strain_under_uniaxial_stress": {"[1 0 0], [1 1 0], [0 1 0]": {"HSE06": -108, "DD-r²SCAN": -108, "r²SCAN": -113}}}}, {"charge": 1, "net_spin_μB": 0, "structure_in_HSE06": {"point_group_within_0.1_Å": "m", "in_words": "One N has 4 Ga at 1.90 to 1.99 Å, and lies 0.74 Å from a site of N, which in the perfect crystal has 4 neighbours at a mean 1.95 Å. One Ga lies between the sites, with 1 N at 1.90 Å, 2 N at 2.10 Å, 1 Ga at 2.27 Å, 2 Ga at 2.44 Å and 2 Ga at 2.60 Å. The host's other largest moves are Ga by 0.51 Å, Ga by 0.38 Å and Ga by 0.38 Å.", "nearest_atoms_Å": ["N 0.58 0.34 0.67", "Ga -0.58 -0.34 -0.67", "Ga 2.24 1.29 0.66", "Ga -1.01 1.51 0.87", "Ga 0.80 -1.63 0.87", "N -0.91 -2.31 -0.06", "N -2.46 0.37 -0.06", "Ga 0.56 0.32 -2.52", "Ga -0.94 -2.43 -2.16", "Ga -2.58 0.41 -2.16"]}, "Bader_charges_and_volumes_in_HSE06": "N -1.71 e and 13.1 Å³; Ga +0.82 e and 11.0 Å³", "elastic_dipole_eV": {"HSE06": [16.0, 19.7, 36.9, 1.1, 1.9, -3.2], "DD-r²SCAN": [16.3, 20.1, 38.1, 1.2, 2.1, -3.3], "r²SCAN": [16.9, 20.2, 36.9, 1.0, 1.7, -2.9]}, "relaxation_volume_Å3": {"HSE06": 19.5, "DD-r²SCAN": 19.1, "r²SCAN": 20.2}, "relaxation_volume_with_the_Fermi_level_at_the_conduction_band_Å3": {"HSE06": 25.7, "DD-r²SCAN": 25.1, "r²SCAN": 25.9}, "slopes_of_the_formation_energy": {"meV_per_%_of_biaxial_strain": {"(0 0 1)": {"HSE06": -181, "DD-r²SCAN": -179, "r²SCAN": -198}}, "meV_per_%_of_strain_under_uniaxial_stress": {"[1 0 0], [1 1 0]": {"HSE06": -37, "DD-r²SCAN": -35, "r²SCAN": -45}, "[0 1 0]": {"HSE06": -110, "DD-r²SCAN": -111, "r²SCAN": -111}}}}], "levels": [{"transition": "(+3/+2)", "above_the_valence_band_eV": {"HSE06": 1.93, "DD-r²SCAN": 2.15, "r²SCAN": 1.25}, "growth_of_its_distance_from_the_valence_band_meV_per_GPa": {"HSE06": 18, "DD-r²SCAN": 18, "r²SCAN": 16}, "growth_of_its_distance_from_the_conduction_band_meV_per_GPa": {"HSE06": 20, "DD-r²SCAN": 19, "r²SCAN": 19}}, {"transition": "(+2/+1)", "above_the_valence_band_eV": {"HSE06": 2.02, "DD-r²SCAN": 2.31, "r²SCAN": 1.48}, "growth_of_its_distance_from_the_valence_band_meV_per_GPa": {"HSE06": 10, "DD-r²SCAN": 10, "r²SCAN": 9}, "growth_of_its_distance_from_the_conduction_band_meV_per_GPa": {"HSE06": 28, "DD-r²SCAN": 27, "r²SCAN": 26}}], "agreement_of_the_methods": "Each of the defect's volumes and slopes has 3 methods. Of the 17 that aren't close to zero, they agree on every sign, and their range is a median 5% of the largest size. They agree on the order of the charges' volumes.", "series_in_HSE06": {"hydrostatic_pressure": {"volume_change_%": [-1.5, 0.0, 1.5], "pressure_GPa": [3.09, 0.0, -2.88], "band_gap_eV": [3.341, 3.225, 3.11], "charge_+3": {"change_in_formation_energy_meV": [279, 0, -275], "the_same_at_the_conduction_band_meV": [627, 0, -620], "mean_distance_from_Ga_to_its_3_nearest_N_Å": [1.937, 1.934, 1.931]}, "charge_+2": {"change_in_formation_energy_meV": [337, 0, -327], "the_same_at_the_conduction_band_meV": [569, 0, -557], "mean_distance_from_Ga_to_its_3_nearest_N_Å": [1.939, 1.945, 1.949]}, "charge_+1": {"change_in_formation_energy_meV": [369, 0, -358], "the_same_at_the_conduction_band_meV": [485, 0, -473], "mean_distance_from_Ga_to_its_3_nearest_N_Å": [2.023, 2.03, 2.037]}, "(+3/+2)_above_the_valence_band_eV": [1.984, 1.926, 1.875], "(+2/+1)_above_the_valence_band_eV": [2.055, 2.023, 1.992]}, "biaxial_strain_on_(0 0 1)": {"strain_%": [-2.0, -1.0, 0.0, 1.0, 2.0], "stress_GPa": [-9.77, -4.71, 0.0, 4.37, 8.4], "volume_change_per_unit_strain": 1.52, "band_gap_eV": [3.321, 3.282, 3.225, 3.094, 2.944], "rise_of_the_valence_top_beyond_its_mean_slope_meV": [15, 4, 0, 62, 137], "charge_+3": {"change_in_formation_energy_meV": [800, 388, 0, -190, -342], "the_same_at_the_conduction_band_meV": [1088, 560, 0, -583, -1184], "mean_distance_from_Ga_to_its_3_nearest_N_Å": [1.918, 1.926, 1.934, 1.942, 1.949]}, "charge_+2": {"change_in_formation_energy_meV": [654, 321, 0, -194, -369], "the_same_at_the_conduction_band_meV": [846, 435, 0, -456, -931], "mean_distance_from_Ga_to_its_3_nearest_N_Å": [1.922, 1.933, 1.945, 1.956, 1.966]}, "charge_+1": {"change_in_formation_energy_meV": [340, 175, 0, -127, -260], "the_same_at_the_conduction_band_meV": [436, 232, 0, -258, -541], "mean_distance_from_Ga_to_its_3_nearest_N_Å": [2.006, 2.018, 2.03, 2.043, 2.056]}, "(+3/+2)_above_the_valence_band_eV": [1.78, 1.859, 1.926, 1.921, 1.898], "(+2/+1)_above_the_valence_band_eV": [1.709, 1.877, 2.023, 2.091, 2.132], "notes": ["At -2%, the two levels of the charge +2 are in reverse order, so it isn't stable at any Fermi level there."]}, "uniaxial_stress_along_[1 0 0]_unless_another_is_named": {"strain_%": [-1.0, 0.0, 1.0], "stress_GPa": [-3.15, 0.0, 3.02], "volume_change_per_unit_strain": 0.52, "band_gap_eV": [3.206, 3.225, 3.166], "rise_of_the_valence_top_beyond_its_mean_slope_meV": [39, 0, 36], "charge_+3": {"change_in_formation_energy_meV": [240, 0, -25], "the_same_at_the_conduction_band_meV": [183, 0, -202], "mean_distance_from_Ga_to_its_3_nearest_N_Å": [1.932, 1.934, 1.938]}, "charge_+2": {"change_in_formation_energy_meV": [184, 0, -37], "the_same_at_the_conduction_band_meV": [146, 0, -155], "mean_distance_from_Ga_to_its_3_nearest_N_Å": [1.941, 1.945, 1.949]}, "charge_+1": {"direction": ["[1 0 0]", null, "[0 1 0]"], "change_in_formation_energy_meV": [74, 0, -77], "the_same_at_the_conduction_band_meV": [55, 0, -136], "mean_distance_from_Ga_to_its_3_nearest_N_Å": [2.026, 2.03, 2.035]}, "(+3/+2)_above_the_valence_band_eV": [1.87, 1.926, 1.914], "(+2/+1)_above_the_valence_band_eV": [1.913, 2.023, 1.984]}}, "run_times": ["HSE06 relaxation and search for lower states of the perfect supercell, in the DFT code (300 atoms): 44 s on one H100.", "HSE06 relaxation and search for lower states, in the DFT code, 3 runs (301 atoms): 51 to 53 s each on one H200.", "HSE06 relaxations and searches for lower states under strain of the perfect supercell, in the DFT code, 4 runs (300 atoms): 83 to 145 s each on one H200.", "HSE06 relaxations and searches for lower states under strain, in the DFT code, 3 runs (301 atoms): 278 to 347 s each on one H200.", "DD-r²SCAN relaxation and search for lower states of the perfect supercell, in the DFT code (300 atoms): 58 s on one H200.", "DD-r²SCAN relaxation and search for lower states, in the DFT code, 3 runs (301 atoms): 59 to 78 s each on one H200.", "r²SCAN relaxation and search for lower states of the perfect supercell, in the DFT code (300 atoms): 103 s on 32 vCPUs (AMD EPYC).", "r²SCAN relaxation and search for lower states, in the DFT code, 3 runs (301 atoms): 82 to 211 s each on 32 vCPUs (AMD EPYC, Intel Xeon)."]}